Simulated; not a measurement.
{"reaction": "CoCp(CO) + Si(NH2)(OSiH3)3 → CoH(NHSi(OSiH3)3)Cp(CO)", "site": "Si(NH2)(OSiH3)3 stands for an amino group on oxide. The surface is silicon oxynitride.", "fragment": "CoCp(CO) is a fragment of the precursor CoCp(CO)2, and the cost of making it is left out.", "what": "Oxidative addition. It breaks H–N, and makes Co–H and Co–N.", "abbreviations": {"Cp": "cyclopentadienyl, C5H5"}, "about": "In area-selective deposition, unwanted growth often starts at a few sites or flaws of the surface that should stay bare. This is one first reaction at such a site, of a precursor, a fragment of one, an inhibitor, a co-reactant or a by-product. The second reactant is a small molecule that stands for one site of a surface, and its other groups only cap the bonds that would go on into the solid. It's free in the gas, so it lacks the solid's stiffness, crowding and neighbouring sites, and a cap that bends round and binds can set a value or a trend. Each molecule is taken as a monomer, though some dimerise, as many of Al's do. The entropies and rates are those of two free molecules, so they don't give a chance of sticking to a surface. The reaction was listed by rule, so the same pair may react faster in another way, and its molecules may never have been made. A complex may be held by a cap, and needn't be the lowest. Formulas show which atoms were joined at the start, and no multiple bonds.", "method": {"program": "PySCF 2.15.1, in Gaussian basis sets with density fitting. Elements beyond Kr have scalar-relativistic core potentials, and lighter ones no relativity.", "search": "The learned potential OrbMol-v2 searched each molecule's shapes, conformers and spins. It sought the path from random guesses with the bonds half made, and by drawing the free molecules together, and followed each saddle down on both sides. Isomers of one complex are taken to interconvert freely.", "structures": "The lowest few forms of each molecule and the lowest path's saddles were relaxed in ωB97X-D3(BJ), in def2-TZVP with def2-SVP on C and H. So were that path's intermediates, and the reactants' complex and the deepest one where the potential binds them by over 34 kJ/mol, in one whole spin. That functional also gave the harmonic vibrations (by finite differences), the dipoles, the Mayer bond orders and the Hirshfeld charges, whose free atoms are spherical, spin-restricted Hartree–Fock ones.", "energies": "Single points on those structures in def2-TZVPD, with no counterpoise correction. ωB97M-V is the main method, and each molecule has the spin that is lowest in it. Open shells are unrestricted, and so is a singlet saddle, pair's complex or molecule with a partly filled d shell, where ωB97X-D3(BJ) finds that lower. Those states were tested for stability only in that functional, from which the others start. The d⁰ molecules of Cr, Ru and Os were tested too, unless a doubt says otherwise, but are taken as open shells only where all four functionals prefer that by 8 kJ/mol or more, since exact exchange favours it. Other singlet molecules are restricted and untested. r²SCAN has no exact exchange, and usually puts barriers too low. Spin–orbit coupling is left out, but for the levels of free O, OH and halogen atoms, which are from separate first-order PBE0 runs in our DFT code.", "thermal_terms": "Ideal gases at 1 bar, of rigid rotors with unscaled harmonic vibrations, each in one conformer. The entropy of modes under about 100 cm⁻¹ is damped by Grimme's formula. All the methods share these terms.", "rates": "Transition-state theory from the free reactants over each saddle, with Eckart's tunnelling. That is in series with their meeting, as hard spheres 5 Å across, and with the products' parting, by detailed balance with such a meeting (or for a single product, with its falling apart at kT/h). They're forward rates, in the limit of high pressure, with any complex in a steady state. An error of 10 kJ/mol changes one eightfold at 300 °C. The shared entropies' error can be tenfold too, and isn't in the spread."}, "known_errors": ["Against measurements on small molecules, ωB97M-V missed three of our five marks. Its reaction enthalpies are off by 7 kJ/mol on average (8%) in 27 cases with no transition metal, which passed, and by 20 (24%) in 14 with one, which missed. Its 16 rates of abstraction are off threefold on average, which passed. Its 12 other rates are off twentyfold, and their changes between like cases by 106%, which missed. The worst are its only two of transition metals: Ti(NMe2)4 with NH3 is ten million times too slow, for no known reason, and Fe(CO)4 with H2, which changes spin, 20,000 times too fast. Its 20 activation energies are off by 7 kJ/mol (42%), which missed. In that order CCSD(T), which lacks that Ti case, is off by 6%, 16%, elevenfold, eightfold and 21%. Four more cases have no calculated rate. Nearly all the rates are of silanes and germanes, and none is of Mo, W, Ru, Rh or Ir, nor of an exchange between centres, a silylation, an addition to an oxo or a transfer of O.", "In 47 random cases with a rate, most of them small, a separate search from other random starts gave one over ten times higher in 1 (2%), by 300,000 times, and over ten times lower in 2.", "DFT refines only the potential's lowest saddle for a stage, unless that fails. ", "No site's model was checked against a measurement on a surface. So a small difference between two sites may be chance."], "molecules": {"CoCp(CO)": {"spin": "triplet", "charges_e": ["Co +0.15"], "dipole_D": 1.0, "symmetry_number": 1}, "Si(NH2)(OSiH3)3": {"spin": "singlet", "reacting_bonds": ["H–N 1.01 Å, order 0.93"], "dipole_D": 1.16, "symmetry_number": 1}, "CoH(NHSi(OSiH3)3)Cp(CO)": {"spin": "singlet", "reacting_bonds": ["Co–H 1.44 Å, order 0.84", "Co–N 1.92 Å, order 0.78"], "charges_e": ["Co +0.11"], "dipole_D": 4.12, "symmetry_number": 1}}, "the_parted_bond_in_the_product": "H–N 2.32 Å, order 0.00", "reaction_enthalpy_at_298_K_kJ_mol": {"ωB97M-V": 32.4, "PW6B95-D3(BJ)": 40.3, "PBE0-D3(BJ)": 43.1, "r²SCAN-D4": -9.7, "range": "52.8 kJ/mol, 168% of their mean size", "signs": "differ"}, "of_which_zero_point_kJ_mol": 3.4, "reaction_entropy_at_298_K_J_mol_K": -232.4, "ωB97M-V_reaction_free_energy_at_1_bar_kJ_mol": {"100 °C": 119.7, "200 °C": 143.6, "300 °C": 167.5, "400 °C": 191.3}, "paths": [{"whole_spin": "singlet", "tries": 336, "path": "The lowest found. A lower one may exist.", "stages": [{"saddle_between": "the reactants' complex and the product, by descents on the potential, whose saddle is like this one", "imaginary_mode_cm-1": "1062i", "enthalpy_over_the_free_reactants_at_298_K_kJ_mol": {"ωB97M-V": 76.3, "PW6B95-D3(BJ)": 78.3, "PBE0-D3(BJ)": 76.3, "r²SCAN-D4": 22.5, "range": "55.8 kJ/mol, 88% of their mean size", "signs": "agree"}, "of_which_zero_point_kJ_mol": -0.7, "entropy_at_298_K_J_mol_K": -233.1, "parting": ["H–N 1.53 Å, order 0.17"], "forming": ["Co–H 1.45 Å, order 0.67", "Co–N 1.93 Å, order 0.69"], "charge_on_the_first_reactants_atoms_e": 0.17, "structure_Å": "Co 0.00 0.00 0.00; C 1.61 0.83 -1.14; H 2.09 0.35 -1.99; C 0.42 1.64 -1.18; H -0.14 1.90 -2.09; C 0.13 2.09 0.13; H -0.70 2.74 0.43; C 1.07 1.48 1.00; H 1.11 1.60 2.08; C 2.01 0.73 0.21; H 2.82 0.13 0.60; C -0.92 -0.91 -1.19; O -1.53 -1.48 -1.96; N -0.17 -1.32 1.39; H -0.56 -2.22 1.14; H -1.12 -0.23 0.90; Si 0.43 -1.17 2.95; O -0.22 0.11 3.76; Si -1.65 0.91 3.72; H -1.46 2.22 3.03; H -2.10 1.16 5.11; H -2.67 0.13 2.99; O 0.07 -2.53 3.80; Si -0.64 -2.77 5.25; H -1.92 -2.02 5.34; H -0.91 -4.22 5.40; H 0.25 -2.33 6.35; O 2.04 -0.92 3.02; Si 2.97 -0.15 4.14; H 2.56 -0.52 5.52; H 2.86 1.32 3.98; H 4.38 -0.56 3.91"}]}, {"whole_spin": "triplet", "tries": 336, "path": "The lowest found. A lower one may exist.", "stages": [{"saddle_between": "the reactants' complex and the product, by descents on the potential, whose saddle is like this one", "imaginary_mode_cm-1": "833i", "enthalpy_over_the_free_reactants_at_298_K_kJ_mol": {"ωB97M-V": 116.7, "PW6B95-D3(BJ)": 117.7, "PBE0-D3(BJ)": 116.4, "r²SCAN-D4": 89.9, "range": "27.8 kJ/mol, 25% of their mean size", "signs": "agree"}, "of_which_zero_point_kJ_mol": -9.7, "entropy_at_298_K_J_mol_K": -200.8, "parting": ["H–N 1.69 Å, order 0.19"], "forming": ["Co–H 1.47 Å, order 0.67", "Co–N 1.90 Å, order 0.78"], "charge_on_the_first_reactants_atoms_e": 0.18, "spin_on_them": 1.99, "structure_Å": "Co 0.00 0.00 0.00; C 0.44 -2.17 0.45; H 0.74 -2.50 1.44; C -0.90 -2.04 -0.02; H -1.80 -2.30 0.53; C -0.84 -1.56 -1.36; H -1.70 -1.36 -2.01; C 0.53 -1.35 -1.69; H 0.90 -1.00 -2.65; C 1.32 -1.78 -0.59; H 2.41 -1.77 -0.54; C -1.62 1.07 -0.14; O -2.56 1.67 -0.37; N 1.23 1.11 0.92; H 0.68 1.12 -0.67; H 1.04 2.10 1.02; Si 2.83 0.69 1.30; O 3.80 0.46 -0.01; Si 3.84 1.00 -1.56; H 2.92 2.14 -1.75; H 5.23 1.43 -1.88; H 3.45 -0.10 -2.48; O 3.50 1.89 2.18; Si 4.94 2.66 2.04; H 4.99 3.73 3.07; H 6.07 1.72 2.24; H 5.07 3.28 0.70; O 2.90 -0.71 2.13; Si 4.03 -1.88 2.30; H 3.58 -2.79 3.38; H 4.17 -2.65 1.04; H 5.35 -1.30 2.65"}], "lowest_complexes_found": [{"what": "the reactants' complex", "enthalpy_over_the_free_reactants_at_298_K_kJ_mol": {"ωB97M-V": -57.2, "PW6B95-D3(BJ)": -57.1, "PBE0-D3(BJ)": -55.4, "r²SCAN-D4": -54.8, "range": "2.4 kJ/mol, 4% of their mean size", "signs": "agree"}, "entropy_at_298_K_J_mol_K": -199.0, "parting": ["H–N 1.01 Å, order 0.91"], "forming": ["Co–H 2.66 Å, order 0.02", "Co–N 2.21 Å, order 0.31"], "charge_on_the_first_reactants_atoms_e": -0.14, "spin_on_them": 1.95}]}], "rates": {"whole_spin": "singlet", "°C": [100, 200, 300, 400], "log10_rate_constant_cm3_per_molecule_and_s": {"ωB97M-V": [-29.0, -26.7, -25.2, -24.1], "PW6B95-D3(BJ)": [-29.3, -27.0, -25.4, -24.3], "PBE0-D3(BJ)": [-29.0, -26.7, -25.2, -24.1], "r²SCAN-D4": [-21.5, -20.8, -20.3, -20.0], "range": [7.8, 6.2, 5.1, 4.3]}, "ωB97M-V_log10_chance_per_collision": [-19.4, -17.2, -15.7, -14.7], "ωB97M-V_limited_at_300_°C_by": "a saddle", "ωB97M-V_tunnelling_factor_at_the_highest_saddle": [2.2, 1.6, 1.4, 1.3]}, "doubts": ["Some of these results are doubtful; see the notes after them."], "notes_on_the_results": {"doubts": ["The rate is the singlet path's, which the reactants in their lowest spins can reach only by a change of spin. That crossing wasn't calculated, and can make it far slower.", "The triplet path, which the reactants enter with no crossing, gives a log10 rate constant of -27.4 at 300 °C in ωB97M-V, which is what would remain if they never crossed on the way in."]}, "run_times": ["search over shapes, conformers and spins, with the learned potential OrbMol-v2, 2 runs (13 to 19 atoms): 54 to 65 s each on 4 vCPUs (AMD EPYC, Intel Xeon).", "ωB97X-D3(BJ) relaxations and vibrations, and single points in four functionals, in PySCF (13 atoms): 1,400 s on 8 vCPUs (AMD EPYC).", "ωB97X-D3(BJ) relaxations and vibrations, and single points in four functionals, in PySCF (19 atoms): 1,183 s on 16 vCPUs (AMD EPYC).", "search over shapes, conformers and spins, with the learned potential OrbMol-v2 (32 atoms): 562 s on 16 vCPUs (AMD EPYC).", "ωB97X-D3(BJ) relaxations and vibrations, and single points in four functionals, in PySCF (32 atoms): 12,193 s on 32 vCPUs (AMD EPYC).", "search for a reaction's path, with the learned potential OrbMol-v2, 6 runs (32 atoms): 1,205 to 2,150 s each on 16 vCPUs (AMD EPYC).", "ωB97X-D3(BJ) saddle search and vibrations, and single points in four functionals, in PySCF, 2 runs (32 atoms): 5,763 to 10,322 s each on 32 vCPUs (AMD EPYC).", "ωB97X-D3(BJ) relaxation of a complex, its vibrations, and single points in four functionals, in PySCF (32 atoms): 14,000 s on 32 vCPUs (AMD EPYC)."]}